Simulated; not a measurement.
{"subject": "Segregation of Sn to the (20-21)[1-210] symmetric tilt boundary of Ru (hcp)", "series": ["Guests at the (20-21)[1-210] symmetric tilt boundary of Ru (hcp), in which the guest changes", "Sn at the grain boundaries of Ru (hcp), in which the boundary changes", "Sn at the (20-21)[1-210] symmetric tilt boundary of hcp metals, in which the host changes"], "method": "Plane-wave PAW r²SCAN, at a cutoff of 450 eV, with no spin–orbit coupling, zero-point energy or entropy. The periodic cell has 132 sites and one guest for every 0.72 nm² of the boundary, 8.1 Å from its images. Its size is fixed, and its second boundary, whose atoms are held, is 12.5 Å away. The learned potential PET-MAD proposed forms at the boundary from 23 starts. r²SCAN relaxed 7 of those forms, mostly the likeliest to be lowest. The perfect crystal, in a cell of 96 sites, was searched likewise. The starts had the guest both on sites and in holes, and an atom that it replaces goes to the perfect crystal. A guest beside a vacancy wasn't tried, and a large one may lie lower there. Relaxations ran to 0.015 eV/Å, looser than the program's default, on 5 k-points with a Gaussian smearing of 0.25 eV. Each energy is a single point on 33 k-points, at a smearing of 0.15 eV, with a search for lower electronic states, extrapolated to no smearing. In those the program solves a few k-points and interpolates to the rest, which isn't its default, and the search's trials take a coarser mesh. The other cells' meshes are about as dense. The other methods are such single points on r²SCAN's lowest structures, scaled to their own volume of Ru: PBEsol (360 eV, lengths × 0.9954) and RPBE (360 eV, lengths × 1.0116). Neighbours are an element's atoms up to 1.25 times as far as its nearest. A segregation energy is a form's energy less that of the guest's lowest form in the perfect crystal, so a negative one means that the boundary binds it. Whether the guest would dissolve or precipitate isn't tested.", "known_errors": "In our tests on 14 cases in metals, twice the area moved the lowest segregation energy by 0.04 eV on average (6% of the mean size, and at most 0.20 eV), and the change in the work of separation by 0.05 eV on average (5% of the mean size, and at most 0.39 eV). Harder searches on other potentials found a form over 0.05 eV lower, in the bulk or at the boundary, in none of 40 random cases, and on the faces in 1 of 40.", "lab_check": "This sort missed its lab check, of segregation energies in metals. Differences between guests' enthalpies in one metal were off by 0.43 eV, or 139% of their measured size. The median of three of our higher-energy boundaries stood for a polycrystal. Ours is the lowest site's energy at 0 K, while a measurement is made hot, and averages over many sites.", "clean_boundary": {"method": "r²SCAN", "crystal": "hcp", "disorientation_deg": 30.73, "energy_J_m2": 1.03, "excess_volume_A": 0.12, "work_of_separation_J_m2": 5.5, "roomiest_hole_radius_A": 2.03, "roomiest_hole_radius_in_the_bulk_A": 1.89, "repeat_in_coincidence_cells": 1, "found_by": "A search of 1,447 trials on interatomic potentials, ranked by the learned PET-MAD, varied the grains' slide, the boundary's number of atoms and its repeat, at the crystal's composition. r²SCAN relaxed the lowest candidates, and this is the lowest of those that ended soundly, or the simplest that ties with it."}, "in_the_perfect_crystal": [{"form": "in place of Ru", "r²SCAN": {"site_without_the_guest": {"neighbours": "12 Ru at a mean 2.67 Å", "Voronoi_volume_A3": 13.5}, "guest_to_neighbours_A": {"Ru": [2.72, 2.72, 2.72, 2.72, 2.72, 2.72, 2.76, 2.76, 2.76, 2.76, 2.76, 2.77]}, "guest_Voronoi_volume_A3": 14.5, "largest_move_of_the_host_A": 0.08, "guest_Bader_charge_e": 0.64}}], "at_the_boundary": [{"form": "in place of Ru, on the plane (the roomiest site)", "such_places_per_nm2": 4.18, "r²SCAN": {"site_without_the_guest": {"neighbours": "12 Ru at a mean 2.73 Å", "Voronoi_volume_A3": 14.7}, "guest_to_neighbours_A": {"Ru": [2.74, 2.75, 2.75, 2.75, 2.75, 2.75, 2.84, 2.84, 2.85, 2.85, 2.85, 2.85]}, "guest_Voronoi_volume_A3": 15.7, "largest_move_of_the_host_A": 0.07, "guest_Bader_charge_e": 0.6, "segregation_energy_eV": -1.01}}, {"form": "in place of Ru, 1.3 Å from the plane", "such_places_per_nm2": 8.37, "r²SCAN": {"site_without_the_guest": {"neighbours": "11 Ru at a mean 2.65 Å", "Voronoi_volume_A3": 13.9}, "guest_to_neighbours_A": {"Ru": [2.68, 2.7, 2.7, 2.73, 2.73, 2.73, 2.74, 2.75, 2.75, 2.8, 2.8]}, "guest_Voronoi_volume_A3": 15.2, "largest_move_of_the_host_A": 0.12, "guest_Bader_charge_e": 0.6, "segregation_energy_eV": -0.5}}, {"form": "in place of Ru, 1.2 Å from the plane", "such_places_per_nm2": 8.37, "r²SCAN": {"site_without_the_guest": {"neighbours": "10 Ru at a mean 2.62 Å", "Voronoi_volume_A3": 13.9}, "guest_to_neighbours_A": {"Ru": [2.51, 2.67, 2.67, 2.68, 2.68, 2.71, 2.71, 2.78, 2.78, 2.79]}, "guest_Voronoi_volume_A3": 15.2, "largest_move_of_the_host_A": 0.15, "guest_Bader_charge_e": 0.58, "segregation_energy_eV": -0.24}}, {"form": "in place of Ru, 2.2 Å from the plane", "such_places_per_nm2": 8.37, "r²SCAN": {"site_without_the_guest": {"neighbours": "12 Ru at a mean 2.67 Å", "Voronoi_volume_A3": 13.5}, "guest_to_neighbours_A": {"Ru": [2.67, 2.67, 2.72, 2.72, 2.72, 2.74, 2.74, 2.76, 2.76, 2.78, 2.78, 2.84]}, "guest_Voronoi_volume_A3": 14.5, "largest_move_of_the_host_A": 0.11, "guest_Bader_charge_e": 0.61, "segregation_energy_eV": -0.2}}, {"form": "in place of Ru, 2.4 Å from the plane", "such_places_per_nm2": 8.37, "r²SCAN": {"site_without_the_guest": {"neighbours": "12 Ru at a mean 2.69 Å", "Voronoi_volume_A3": 13.7}, "guest_to_neighbours_A": {"Ru": [2.68, 2.68, 2.69, 2.69, 2.76, 2.76, 2.77, 2.77, 2.83, 2.83, 2.85, 2.85]}, "guest_Voronoi_volume_A3": 14.9, "largest_move_of_the_host_A": 0.12, "guest_Bader_charge_e": 0.6, "segregation_energy_eV": -0.16}}, {"form": "in place of Ru, 3.4 Å from the plane (the tightest site)", "such_places_per_nm2": 8.37, "r²SCAN": {"site_without_the_guest": {"neighbours": "12 Ru at a mean 2.66 Å", "Voronoi_volume_A3": 13.3}, "guest_to_neighbours_A": {"Ru": [2.68, 2.68, 2.7, 2.72, 2.72, 2.72, 2.72, 2.74, 2.75, 2.76, 2.77, 2.77]}, "guest_Voronoi_volume_A3": 14.3, "largest_move_of_the_host_A": 0.09, "guest_Bader_charge_e": 0.62, "segregation_energy_eV": 0.03}}], "lowest_form": {"segregation_energy_eV": {"r²SCAN": -1.01, "PBEsol": -1.03, "RPBE": -0.95}, "agreement": "The methods agree on the sign. In r²SCAN, PBEsol and RPBE the boundary binds the guest. They span 0.08 eV, or 8% of the largest."}, "cohesion": {"method": "The cell is parted at the weakest cut that was found for the clean boundary (others may be as weak) by 13 Å of vacuum, with a dipole correction, and relaxed. The change in the work of separation is the guest's energy on the faces less that in its lowest form at the boundary (Rice and Wang's measure), so a positive one strengthens it and a negative one embrittles it. This is ideal brittle parting, with no plasticity, and it matters only as far as the guest gathers there. r²SCAN relaxed 3 of the potential's forms on the faces.", "lab_check": "This sort passed its lab check, of the sign of a guest's effect on cohesion in metals. Most of those measurements are loose, and the size of the change is unchecked.", "doubts": ["Some of these results are doubtful; see the notes after them."], "with_the_guest_in_its_lowest_form_on_or_just_under_either_face": {"form": "in place of Ru, 0.3 Å beyond the outermost plane of a face", "r²SCAN": {"site_without_the_guest": {"neighbours": "8 Ru at a mean 2.63 Å"}, "guest_off_that_site_A": 0.49, "guest_to_neighbours_A": {"Ru": [2.74, 2.79, 2.79, 2.81, 2.82, 2.99, 2.99, 3.01]}, "largest_move_of_the_host_A": 0.06, "guest_Bader_charge_e": 0.32, "change_in_work_function_eV": -0.11, "segregation_energy_eV": -2.74}, "change_in_work_of_separation_eV_per_guest": {"r²SCAN": -1.73, "PBEsol": -1.77, "RPBE": -1.6}, "at_this_coverage": {"r²SCAN": {"J_m2": -0.39, "percent_of_the_clean_work": -7.0}}, "agreement": "The methods agree on the sign. In r²SCAN, PBEsol and RPBE it lowers the work of separation of the boundary. They span 0.17 eV, or 10% of the largest."}, "with_the_guest_left_where_that_cut_finds_it": "the same form", "notes_on_the_results": {"doubts": ["In r²SCAN, on the faces, the cell without the guest is magnetic, which may be an artefact."]}}, "structure": {"about": "The lowest form at the boundary, relaxed in r²SCAN, in Å, from the guest outwards. The boundary is normal to z.", "cell": [[8.112, 0.0, 0.0], [-4.056, 8.84, 0.0], [0.0, 0.0, 25.071]], "atoms": "Sn 0.00 0.00 0.00; Ru 0.00 -2.49 -1.16; Ru 0.00 -2.49 1.16; Ru -1.40 2.36 0.00; Ru 1.40 2.36 0.00; Ru 2.75 0.04 0.00; Ru -2.75 0.04 0.00; Ru 0.00 1.72 -2.26; Ru 0.00 1.72 2.26; Ru 1.38 -0.58 -2.43; Ru -1.38 -0.58 2.43; Ru -1.38 -0.58 -2.43; Ru 1.38 -0.58 2.43; Ru -2.70 -2.43 1.18; Ru -2.70 -2.43 -1.18; Ru 2.70 -2.43 1.18; Ru 2.70 -2.43 -1.18; Ru -2.70 1.68 -2.21; Ru -2.70 1.69 2.21; Ru 2.70 1.68 -2.21; Ru 2.70 1.69 2.21; Ru 0.00 4.17 -1.33; Ru 0.00 4.17 1.33; Ru -4.05 2.32 0.00; Ru 4.06 -0.57 -2.37; Ru 4.06 -0.56 2.37; Ru -1.35 -3.04 3.41; Ru -1.35 -3.04 -3.41; Ru 1.36 -3.04 -3.41; Ru 1.36 -3.04 3.41; Ru 0.00 -1.17 -4.66; Ru 0.00 -1.17 4.66; Ru -1.35 1.09 -4.50; Ru 1.36 1.09 -4.49; Ru -1.35 1.09 4.50; Ru 1.36 1.09 4.50; Ru -2.70 4.17 1.34; Ru -2.70 4.17 -1.34; Ru 1.35 3.55 -3.54; Ru -1.35 3.55 -3.54; Ru -1.35 3.55 3.54; Ru 1.35 3.55 3.54; Ru -2.69 -1.17 4.66; Ru -2.70 -1.17 -4.66; Ru 2.70 -1.17 -4.66; Ru 2.70 -1.17 4.66; Ru 4.06 -3.02 -3.39; Ru 4.06 -3.02 3.39; Ru -4.05 1.08 -4.49; Ru -4.05 1.08 4.49; Ru -4.05 3.53 3.53; Ru -4.06 3.53 -3.53; Ru 0.00 2.92 -5.82; Ru 0.00 2.92 5.82; Ru 0.00 -3.66 -5.63; Ru 0.00 -3.66 5.63; Ru 0.00 0.46 -6.74; Ru 0.00 0.46 6.74; Ru -5.41 4.17 1.34; Ru -5.41 4.17 -1.34; Ru 2.70 2.92 -5.82; Ru -2.71 2.92 -5.82; Ru -2.70 2.92 5.82; Ru 2.71 2.92 5.82; Ru 2.71 -3.66 5.63; Ru 2.71 -3.66 -5.63; Ru -2.70 0.46 -6.74; Ru -2.70 0.46 6.74; Ru 2.71 0.46 -6.74; Ru 2.71 0.46 6.74; Ru -1.35 -1.80 6.93; Ru -1.36 -1.80 -6.93; Ru 1.35 -1.80 -6.93; Ru 1.36 -1.80 6.93; Ru 4.06 -1.80 -6.93; Ru 4.06 -1.80 6.93; Ru -1.35 2.30 -8.06; Ru -1.35 2.30 8.06; Ru 1.35 2.30 -8.06; Ru 1.35 2.31 8.06; Ru 5.41 -3.66 5.63; Ru 5.41 -3.66 -5.63; Ru -1.35 -4.28 7.88; Ru -1.35 -4.28 -7.88; Ru 1.36 -4.29 -7.88; Ru 1.36 -4.28 7.89; Ru -1.35 -0.15 -9.02; Ru 1.35 -0.15 -9.02; Ru -1.35 -0.15 9.02; Ru 1.35 -0.15 9.02; Ru -4.05 2.31 8.06; Ru -4.06 2.31 -8.06; Ru 0.00 -2.43 9.15; Ru 0.00 -2.43 -9.15; Ru -2.70 -2.43 9.15; Ru 4.06 -4.28 -7.88; Ru -2.70 -2.43 -9.15; Ru 2.70 -2.43 -9.15; Ru 4.06 -4.28 7.88; Ru 2.70 -2.43 9.15; Ru 4.06 -0.15 -9.02; Ru 4.06 -0.15 9.02; Ru 0.00 1.70 -10.33; Ru 0.00 1.70 10.33; Ru 2.70 1.70 -10.33; Ru -2.70 1.70 -10.33; Ru -2.70 1.70 10.33; Ru 2.70 1.70 10.33; Ru -1.35 3.94 -10.17; Ru -1.35 3.94 10.17; Ru 1.35 3.94 -10.17; Ru 1.35 3.94 10.17; Ru 0.00 -0.79 -11.20; Ru 0.00 -0.79 11.20; Ru -2.70 -0.79 -11.20; Ru -2.70 -0.79 11.20; Ru 2.71 -0.79 -11.20; Ru 2.71 -0.79 11.20; Ru -4.05 3.94 -10.17; Ru -4.05 3.94 10.17; Ru -1.35 -3.03 11.36; Ru -1.35 -3.03 -11.36; Ru 1.35 -3.03 11.36; Ru 1.35 -3.03 -11.36; Ru 4.06 -3.03 11.36; Ru 4.06 -3.03 -11.36; Ru -1.35 1.08 -12.54; Ru 1.35 1.08 -12.54; Ru 0.00 3.34 -12.54; Ru -4.05 1.08 -12.54; Ru -2.70 3.34 -12.54; Ru -5.41 3.34 -12.54"}, "run_times": ["relaxations with the learned potential PET-MAD, which propose the guest's sites, 3 runs (96 to 132 atoms): 123 to 180 s each on 16 vCPUs (AMD EPYC, Intel Xeon).", "r²SCAN relaxation, 13 runs (96 to 132 atoms): 79 to 1,287 s each on 8 vCPUs (AMD EPYC, Intel Xeon).", "r²SCAN single point, with a search for lower electronic states, in the DFT code, 2 runs (96 atoms): 659 to 1,020 s each on 8 vCPUs (AMD EPYC).", "PBEsol stresses of the perfect crystal, for its lattice, in the DFT code (2 atoms): 13 s on 16 vCPUs (AMD EPYC).", "PBEsol single point, with a search for lower electronic states, in the DFT code, 2 runs (96 atoms): 295 to 375 s each on 8 vCPUs (AMD EPYC).", "RPBE stresses of the perfect crystal, for its lattice, in the DFT code (2 atoms): 13 s on 16 vCPUs (AMD EPYC).", "RPBE single point, with a search for lower electronic states, in the DFT code, 2 runs (96 atoms): 255 to 399 s each on 8 vCPUs (AMD EPYC).", "r²SCAN single point, with a search for lower electronic states, in the DFT code, 7 runs (132 atoms): 770 to 1,724 s each on 16 vCPUs (AMD EPYC, Intel Xeon).", "PBEsol single point, with a search for lower electronic states, in the DFT code (132 atoms): 370 s on 16 vCPUs (AMD EPYC).", "PBEsol single point, with a search for lower electronic states, in the DFT code, 2 runs (132 atoms): 21 to 32 s each on one H200.", "RPBE single point, with a search for lower electronic states, in the DFT code (132 atoms): 395 s on 16 vCPUs (AMD EPYC).", "RPBE single point, with a search for lower electronic states, in the DFT code, 2 runs (132 atoms): 25 to 38 s each on one H200.", "r²SCAN relaxation, 5 runs (132 to 133 atoms): 337 to 694 s each on 16 vCPUs (AMD EPYC, Intel Xeon).", "r²SCAN single point, with a search for lower electronic states, in the DFT code, in which at least one calculation stopped for want of memory (132 atoms): 4,248 s on 16 vCPUs (AMD EPYC).", "r²SCAN single point, with a search for lower electronic states, in the DFT code (132 atoms): 178 s on one H200.", "r²SCAN single point, with a search for lower electronic states, in the DFT code, 2 runs (132 atoms): 147 to 155 s each on one H100.", "PBEsol single point, with a search for lower electronic states, in the DFT code (132 atoms): 32 s on one H100.", "RPBE single point, with a search for lower electronic states, in the DFT code (132 atoms): 35 s on one H100."]}